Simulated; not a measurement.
{"series": "Single impacts of Ar on a monolayer of MoS₂, along the normal, aimed at a point 0.1 Å from the highest atom, which is S", "what_changes": "the impact's energy", "about": "These values are gathered from the members' own records, and the series may have further members that aren't given here. A pair of members is compared in the methods that have both. The methods disagree on it if two put it in opposite orders, each by more than any stated margin, and it's otherwise too close to tell if one is within that margin. Signs are counted likewise. A percentage is null where the mean size is within the margin. Agreement between methods doesn't show that they're right.", "quantities": [{"quantity": "the share of its energy that the projectile takes away, in %", "methods_and_checks": ["Each value is from one trajectory of a neutral atom into a slab at rest, by Born–Oppenheimer dynamics in VASP in the functional that is named. It hasn't been checked against measurements. The periodic cells are small, which can change what leaves and the damage. Such cells were tested against much larger ones with Ar, on a learned potential. Where either cell lost an atom off its top, both lost as many in about 70%. The counts of broken bonds differed by 28% of their mean. Bonds are judged by distance."], "members": [{"member": "15 eV", "note": "In r²SCAN: The Ar is reflected, and keeps 1.18 eV (7.9% of its energy). Nothing else leaves within 346 fs. No bond is left broken or new.", "r²SCAN": 7.9}, {"member": "25 eV", "note": "In r²SCAN: The Ar is reflected, and keeps 0.40 eV (1.6% of its energy). Knocked out through the back: S. Once relaxed, atoms of the slab that have moved by over 1 Å: 1 S (it began level with the host's top), of which 1 took a like atom's place. The furthest move is 3.18 Å. Bonds between its remaining atoms that are broken: none. New ones: none. Its own record lists a doubt.", "r²SCAN": 1.6}, {"member": "35 eV", "note": "In r²SCAN: The Ar is reflected, and keeps 0.42 eV (1.2% of its energy). Knocked out through the back: S. Once relaxed, atoms of the slab that have moved by over 1 Å: 1 S (it began level with the host's top), of which 1 took a like atom's place. The furthest move is 3.18 Å. Bonds between its remaining atoms that are broken: none. New ones: none. Its own record lists a doubt.", "r²SCAN": 1.2}, {"member": "50 eV", "note": "In r²SCAN: The Ar is reflected, and keeps 0.86 eV (1.7% of its energy). Knocked out through the back: S. Once relaxed, atoms of the slab that have moved by over 1 Å: 1 S (it began level with the host's top), of which 1 took a like atom's place. The furthest move is 3.18 Å. Bonds between its remaining atoms that are broken: none. New ones: none. Its own record lists a doubt.", "r²SCAN": 1.7}, {"member": "75 eV", "note": "In r²SCAN: The Ar is reflected, and keeps 1.45 eV (1.9% of its energy). Knocked out through the back: S. Once relaxed, atoms of the slab that have moved by over 1 Å: 1 S (it began level with the host's top), of which 1 took a like atom's place. The furthest move is 3.17 Å. Bonds between its remaining atoms that are broken: none. New ones: none. Its own record lists a doubt.", "r²SCAN": 1.9}]}, {"quantity": "the projectile's greatest depth beneath the host's highest atom, in Å", "methods_and_checks": ["Each value is from one trajectory of a neutral atom into a slab at rest, by Born–Oppenheimer dynamics in VASP in the functional that is named. It hasn't been checked against measurements."], "members": [{"member": "15 eV", "r²SCAN": -1.22}, {"member": "25 eV", "note": "Its own record lists a doubt.", "r²SCAN": -0.92}, {"member": "35 eV", "note": "Its own record lists a doubt.", "r²SCAN": -0.74}, {"member": "50 eV", "note": "Its own record lists a doubt.", "r²SCAN": -0.58}, {"member": "75 eV", "note": "Its own record lists a doubt.", "r²SCAN": -0.38}]}, {"quantity": "the greatest kinetic energy of any of the slab's atoms, in eV", "methods_and_checks": ["Each value is from one trajectory of a neutral atom into a slab at rest, by Born–Oppenheimer dynamics in VASP in the functional that is named. It hasn't been checked against measurements."], "members": [{"member": "15 eV", "r²SCAN": 5.5}, {"member": "25 eV", "note": "Its own record lists a doubt.", "r²SCAN": 11.48}, {"member": "35 eV", "note": "Its own record lists a doubt.", "r²SCAN": 19.23}, {"member": "50 eV", "note": "Its own record lists a doubt.", "r²SCAN": 33.4}, {"member": "75 eV", "note": "Its own record lists a doubt.", "r²SCAN": 57.89}]}, {"quantity": "the potential energy at the step with the greatest force on the projectile, in eV", "methods_and_checks": ["Single points in VASP on structures from one r²SCAN trajectory for each member, counted from the slab at rest and the projectile far away. All the methods share those structures, and what an impact leaves is partly chance, so their agreement doesn't make a jump between members a trend. No such energy has been checked against a measurement."], "members": [{"member": "15 eV", "r²SCAN": 7.57, "r²SCAN+rVV10": 7.42, "PBEsol": 7.0, "RPBE": 7.86}, {"member": "25 eV", "note": "Its own record lists a doubt.", "r²SCAN": 12.48, "r²SCAN+rVV10": 12.31, "PBEsol": 11.78, "RPBE": 12.88}, {"member": "35 eV", "note": "Its own record lists a doubt.", "r²SCAN": 16.91, "r²SCAN+rVV10": 16.73, "PBEsol": 16.15, "RPBE": 17.39}, {"member": "50 eV", "note": "Its own record lists a doubt.", "r²SCAN": 23.5, "r²SCAN+rVV10": 23.33, "PBEsol": 22.68, "RPBE": 24.02}, {"member": "75 eV", "note": "Its own record lists a doubt.", "r²SCAN": 34.44, "r²SCAN+rVV10": 34.27, "PBEsol": 33.49, "RPBE": 34.96}], "agreement": {"margin": 0.2, "all methods": {"on_each_member's_sign": {"agree": 5, "disagree": 0}, "on_each_pair's_order": {"agree": 10, "disagree": 0}}, "r²SCAN+rVV10 against r²SCAN": {"on_each_member's_sign": {"agree": 5, "disagree": 0}, "on_each_pair's_order": {"agree": 10, "disagree": 0}, "mean_difference": -0.168, "mean_absolute_difference_as_percent_of_the_mean_size": 0.9, "mean_absolute_difference_in_changes_between_members_as_percent_of_their_mean_size": 0.1}, "PBEsol against r²SCAN": {"on_each_member's_sign": {"agree": 5, "disagree": 0}, "on_each_pair's_order": {"agree": 10, "disagree": 0}, "mean_difference": -0.76, "mean_absolute_difference_as_percent_of_the_mean_size": 4.0, "mean_absolute_difference_in_changes_between_members_as_percent_of_their_mean_size": 1.4}, "RPBE against r²SCAN": {"on_each_member's_sign": {"agree": 5, "disagree": 0}, "on_each_pair's_order": {"agree": 10, "disagree": 0}, "mean_difference": 0.442, "mean_absolute_difference_as_percent_of_the_mean_size": 2.3, "mean_absolute_difference_in_changes_between_members_as_percent_of_their_mean_size": 0.9}}}, {"quantity": "the lasting energy of the relaxed slab and of all that left it, in eV", "methods_and_checks": ["Single points in VASP on structures from one r²SCAN trajectory for each member, counted from the slab at rest and the projectile far away. All the methods share those structures, and what an impact leaves is partly chance, so their agreement doesn't make a jump between members a trend. No such energy has been checked against a measurement. The periodic cells are small, which can change what leaves and the damage. Such cells were tested against much larger ones with Ar, on a learned potential. Where either cell lost an atom off its top, both lost as many in about 70%. The counts of broken bonds differed by 28% of their mean. Bonds are judged by distance."], "members": [{"member": "15 eV", "note": "No bond is left broken or new."}, {"member": "25 eV", "note": "One k-point couples the damage to its periodic images, so each method's value includes +0.01 eV, by which a shifted 2×2 mesh changes r²SCAN's on the same structures. Its own record lists a doubt.", "r²SCAN": 5.81, "r²SCAN+rVV10": 6.04, "PBEsol": 6.39, "RPBE": 5.09}, {"member": "35 eV", "note": "One k-point couples the damage to its periodic images, so each method's value includes +0.01 eV, by which a shifted 2×2 mesh changes r²SCAN's on the same structures. Its own record lists a doubt.", "r²SCAN": 5.81, "r²SCAN+rVV10": 6.04, "PBEsol": 6.39, "RPBE": 5.08}, {"member": "50 eV", "note": "One k-point couples the damage to its periodic images, so each method's value includes +0.01 eV, by which a shifted 2×2 mesh changes r²SCAN's on the same structures. Its own record lists a doubt.", "r²SCAN": 5.81, "r²SCAN+rVV10": 6.04, "PBEsol": 6.39, "RPBE": 5.09}, {"member": "75 eV", "note": "One k-point couples the damage to its periodic images, so each method's value includes +0.01 eV, by which a shifted 2×2 mesh changes r²SCAN's on the same structures. Its own record lists a doubt.", "r²SCAN": 5.81, "r²SCAN+rVV10": 6.04, "PBEsol": 6.39, "RPBE": 5.08}], "agreement": {"margin": 0.3, "all methods": {"on_each_member's_sign": {"agree": 4, "disagree": 0}, "on_each_pair's_order": {"agree": 0, "disagree": 0, "too_close_to_tell": 6}}, "r²SCAN+rVV10 against r²SCAN": {"on_each_member's_sign": {"agree": 4, "disagree": 0}, "on_each_pair's_order": {"agree": 0, "disagree": 0, "too_close_to_tell": 6}, "mean_difference": 0.23, "mean_absolute_difference_as_percent_of_the_mean_size": 4.0, "mean_absolute_difference_in_changes_between_members_as_percent_of_their_mean_size": null}, "PBEsol against r²SCAN": {"on_each_member's_sign": {"agree": 4, "disagree": 0}, "on_each_pair's_order": {"agree": 0, "disagree": 0, "too_close_to_tell": 6}, "mean_difference": 0.58, "mean_absolute_difference_as_percent_of_the_mean_size": 10.0, "mean_absolute_difference_in_changes_between_members_as_percent_of_their_mean_size": null}, "RPBE against r²SCAN": {"on_each_member's_sign": {"agree": 4, "disagree": 0}, "on_each_pair's_order": {"agree": 0, "disagree": 0, "too_close_to_tell": 6}, "mean_difference": -0.725, "mean_absolute_difference_as_percent_of_the_mean_size": 12.5, "mean_absolute_difference_in_changes_between_members_as_percent_of_their_mean_size": null}}}]}